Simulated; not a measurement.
{"series": "Core-level shifts of the host's atoms around a guest on a site of O next to Ge on a site of Zr in monoclinic ZrO₂", "what_changes": "the guest and the charge, and with them at times the shape or the kind of site", "about": "These values are gathered from the members' own records, and the series may have further members that aren't given here. A pair of members is compared in the methods that have both. The methods disagree on it if two put it in opposite orders, each by more than any stated margin, and it's otherwise too close to tell if one is within that margin. Signs are counted likewise. A percentage is null where the mean size is within the margin. Agreement between methods doesn't show that they're right.", "quantities": [{"quantity": "the O 1s shift of any O that is bonded to H, or else of the defect's own O, or else of the one whose bonds it changes most, or if our count of bonds finds none, of the one within 5.5 Å that has the largest initial-state shift, against its own site in the perfect crystal (or, if it's on none, the mean of the sites), in eV", "methods_and_checks": ["Each is a ΔSCF shift in VASP, with a whole core hole, on r²SCAN's structure in a cell of 144 sites, and is positive for a higher binding energy. A small v is a vacancy. This method missed its lab check: r²SCAN's shifts of hosts' atoms were a mean 56% off those measured for the same bonds at surfaces, at interfaces and in films, mostly too large at charged defects and too small at neutral ones, and its shifts of guests were 89% off. That of Si–H in silicon had the wrong sign, and no metal's line was checked."], "members": [{"member": "C_O–Ge_Zr(+2)", "note": "The O is on or near a site of its own, 1.3 Å from the nearest part of the defect, and has 1 C at 1.28 Å and 2 Zr at 2.21 to 2.46 Å. The empty site of O is of kind 2 of 2, which has 3 Zr at 2.05 to 2.16 Å in the perfect crystal.", "r²SCAN": 3.05, "HSE06": 3.13, "PBEsol": 2.9}, {"member": "Cl_O–Ge_Zr(+1)", "note": "The O is on or near a site of its own, 1.8 Å from the nearest part of the defect, and has 1 Ge at 1.83 Å and 3 Zr at 2.13 to 2.30 Å. The site of O that holds Cl is of kind 2 of 2, which has 3 Zr at 2.05 to 2.16 Å in the perfect crystal.", "r²SCAN": 0.95, "HSE06": 0.97, "PBEsol": 0.92}], "agreement": {"margin": 0.1, "all methods": {"on_each_member's_sign": {"agree": 2, "disagree": 0}, "on_each_pair's_order": {"agree": 1, "disagree": 0}}, "HSE06 against r²SCAN": {"on_each_member's_sign": {"agree": 2, "disagree": 0}, "on_each_pair's_order": {"agree": 1, "disagree": 0}, "mean_difference": 0.05, "mean_absolute_difference_as_percent_of_the_mean_size": 2.5, "mean_absolute_difference_in_changes_between_members_as_percent_of_their_mean_size": 2.9}, "PBEsol against r²SCAN": {"on_each_member's_sign": {"agree": 2, "disagree": 0}, "on_each_pair's_order": {"agree": 1, "disagree": 0}, "mean_difference": -0.09, "mean_absolute_difference_as_percent_of_the_mean_size": 4.5, "mean_absolute_difference_in_changes_between_members_as_percent_of_their_mean_size": 5.7}}}, {"quantity": "the Zr 3d shift of the defect's own Zr, or else of the one whose bonds it changes most, or if our count of bonds finds none, of the one within 5.5 Å that has the largest initial-state shift, against its own site in the perfect crystal (or, if it's on none, the mean of the sites), in eV", "methods_and_checks": ["Each is a ΔSCF shift in VASP, with a whole core hole, on r²SCAN's structure in a cell of 144 sites, and is positive for a higher binding energy. A small v is a vacancy. This method missed its lab check: r²SCAN's shifts of hosts' atoms were a mean 56% off those measured for the same bonds at surfaces, at interfaces and in films, mostly too large at charged defects and too small at neutral ones, and its shifts of guests were 89% off. That of Si–H in silicon had the wrong sign, and no metal's line was checked."], "members": [{"member": "C_O–Ge_Zr(-2)", "note": "The Zr is on or near a site of its own, 2.3 Å from the nearest part of the defect, and has 6 O at 2.07 to 2.29 Å and 1 C at 2.26 Å. The site of O that holds C is of kind 1 of 2, which has 4 Zr at 2.15 to 2.27 Å in the perfect crystal.", "r²SCAN": -1.3, "HSE06": -1.39, "PBEsol": -1.21}, {"member": "Cl_O–Ge_Zr(-1)", "note": "The Zr is on or near a site of its own, 2.4 Å from the nearest part of the defect, and has 6 O at 2.07 to 2.22 Å and 1 Cl at 2.40 Å. The site of O that holds Cl is of kind 2 of 2, which has 3 Zr at 2.05 to 2.16 Å in the perfect crystal. With the hole the far atoms feel only part of the charge that they do of a hole in the perfect crystal (71% in r²SCAN and 70% in PBEsol). So some charge may have fallen towards that hole, or another final state may lie close by, and this shift is less sure.", "r²SCAN": -0.46, "HSE06": -0.41, "PBEsol": -0.44}, {"member": "F_O–Ge_Zr(+1)", "note": "The Zr is on or near a site of its own, 2.2 Å from the nearest part of the defect, and has 6 O at 2.04 to 2.25 Å and 1 F at 2.20 Å. The site of O that holds F is of kind 2 of 2, which has 3 Zr at 2.05 to 2.16 Å in the perfect crystal.", "r²SCAN": 0.42, "HSE06": 0.44, "PBEsol": 0.4}, {"member": "F_O–Ge_Zr(-1)", "note": "The Zr is on or near a site of its own, 2.2 Å from the nearest part of the defect, and has 6 O at 2.05 to 2.25 Å and 1 F at 2.21 Å. The site of O that holds F is of kind 2 of 2, which has 3 Zr at 2.05 to 2.16 Å in the perfect crystal.", "r²SCAN": -0.12, "HSE06": -0.09, "PBEsol": -0.11}], "agreement": {"margin": 0.1, "all methods": {"on_each_member's_sign": {"agree": 3, "disagree": 0, "too_close_to_tell": 1}, "on_each_pair's_order": {"agree": 6, "disagree": 0}}, "HSE06 against r²SCAN": {"on_each_member's_sign": {"agree": 3, "disagree": 0, "too_close_to_tell": 1}, "on_each_pair's_order": {"agree": 6, "disagree": 0}, "mean_difference": 0.0025, "mean_absolute_difference_as_percent_of_the_mean_size": 8.3, "mean_absolute_difference_in_changes_between_members_as_percent_of_their_mean_size": 7.8}, "PBEsol against r²SCAN": {"on_each_member's_sign": {"agree": 4, "disagree": 0}, "on_each_pair's_order": {"agree": 6, "disagree": 0}, "mean_difference": 0.025, "mean_absolute_difference_as_percent_of_the_mean_size": 6.1, "mean_absolute_difference_in_changes_between_members_as_percent_of_their_mean_size": 6.2}}}]}